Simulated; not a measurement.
{"property": "cleavage with guests", "host": "Ir", "host_structure": "fcc", "plane": "(1 1 1)", "guest": "H between sites", "coverage": "1.74 per nm², which is 1 in 9 of the plane's own cells", "series": ["The cleavage of fcc Ir on (1 1 1), with guests between sites, 1 in 9 cells", "The cleavage of fcc Ir on (1 1 1), with H between sites"], "definition": "The guests lie in an ordered sheet at the cut. The work of separation is the energy to part the crystal at a cut, per unit area, and so is the sum of the two new faces' energies. The rigid one moves the two sides apart with no atom relaxed, and the traction is its slope with the opening. The relaxed work's change for each guest is the guest's energy on the new face less that in the crystal, which is the segregation energy in Rice and Wang's theory of embrittlement. A negative one weakens the crystal. The number of guests is fixed, as in a fast fracture, and every cell is neutral. The relaxed work takes them from their lowest form in the crystal to their lowest on a face, and the rigid one parts the crystal as it has relaxed around them. The rigid values are those of one cut. The cut one layer further along, or one that leaves the guests on the other half, can be weaker. Other defects of the same atoms in the crystal, such as a guest on a host atom's site, with that atom pushed out, weren't searched, and may be lower. The z axis is the plane's normal, so a slab's upper face is (1 1 1).", "method": "r²SCAN in VASP 6.6.1 (a patched build), on 63 sites that are 15.5 Å thick, in a cell of 8.15 × 8.15 Å at 60°, with about 12.5 Å of vacuum once they're apart. The learned potential PET-MAD ranked the plane's cuts, of which r²SCAN's lowest was taken, and searched the clean faces for a reconstruction in this cell. It then relaxed the guest from a grid over the faces and from just under them, and from the crystal's empty spheres near the cut, in 142 relaxations. r²SCAN relaxed the lowest forms, and every value and structure here is DFT's. In the crystal the plane's lattice and the cell's lean were held, and its height relaxed on the coarser mesh, so the traction at no opening isn't quite zero. The guest was given no moment of its own in its relaxations. In the guest's relaxations, the host's own atoms were given moments only on a face whose clean form has some. Proposed forms in which a layer peels off, or a whole dense plane of a clean face slides onto other sites, were left out, since in a metastable crystal they begin another phase. The slab's middle, with 9 of its atoms, was held as in the crystal. The rest was relaxed on 12 k-points, and the energy is on 36 k-points, with Methfessel–Paxton smearing of 0.16 eV and, where its faces differ, a dipole correction. A relaxation had that only if the slab has a gap and its two vacuum levels differ by over 1 eV. The closed cell has the same points in the plane, and its cut was opened by lengthening its third vector, with fewer points along that as it opens, which can move the curve's tail by up to 3% of the work. All values are from plane waves to 600 eV and the PAW datasets Ir_sv_GW and H_GW. Stresses were corrected for the basis's Pulay stress. Moments, parallel on each face, were tried on any d elements among the atoms that lose bonds. A magnetic state is given if it's over 4 meV lower, so where moments are just setting in, a traction can be too high by a few per cent of the peak. PBEsol, RPBE and r²SCAN+rVV10 repeated the key energies, and the traction at r²SCAN's peak, as single points on its structures, strained to their own lattices, but for r²SCAN+rVV10, which is on r²SCAN's. The other functionals had the starting moments of r²SCAN's magnetic states, and tried no others. Bader's charges are from critic2. Neighbours are listed out to 3.32 Å, or to 1.22 times the nearest one's distance if that is more, and gaps are those on the k-mesh. There is no spin–orbit coupling, zero-point motion or temperature.", "known_errors": "On the cases calculated so far, the main method passed its check against published measurements, most of them taken from abstracts or at second hand: against hydrogen's measured heats of adsorption on metals, less those of solution, the sign was right in 16 of 16. The size was off by 27% (0.19 eV) at the median of 16, and typically 1.3 times the measured one, and the order was right in 96% of the pairs whose measurements differ by over 30%. In a few tests, a finer k-mesh, a thicker slab or single points in a second code, our DFT code, moved a guest's change in the relaxed work by about 0.01 eV, or under 1% of its cell's work. A harder search of 9 random cases moved none by over 0.01 eV. Those forms are included, but a face, or a guest on a site, may have a lower one too. The changes in the rigid work and the traction depend far more on the guest's form, and on how it lies to the cut: with N in AlN, two equally low forms give the first as 0.0 and −1.0 eV. ", "doubts": ["Some of these results are doubtful; see the notes after them."], "change_in_the_relaxed_work_eV_per_guest": {"r2SCAN": -1.62, "PBEsol": -1.43, "RPBE": -1.48, "r2SCAN+rVV10": -1.61}, "agreement_on_that_change": "The methods agree on the sign. They span 0.19 eV, or 12% of their mean size.", "change_in_the_relaxed_work_percent": {"r2SCAN": -9.0, "PBEsol": -7.5, "RPBE": -9.7, "r2SCAN+rVV10": -7.6}, "change_in_the_rigid_work_eV_per_guest": {"r2SCAN": -1.38, "PBEsol": -1.31, "RPBE": -1.25, "r2SCAN+rVV10": -1.38}, "change_in_the_peak_traction_percent": {"r2SCAN": -6.5, "PBEsol": -5.9, "RPBE": -6.5, "r2SCAN+rVV10": -6.1}, "agreement_on_the_traction's_change": "The methods agree on the sign. They span 0.6 percentage points, or 10% of their mean size.", "relaxed_work_of_separation_J_per_m2": {"with_guests": {"r2SCAN": 4.58, "PBEsol": 4.93, "RPBE": 3.75, "r2SCAN+rVV10": 5.44}, "clean": {"r2SCAN": 5.04, "PBEsol": 5.33, "RPBE": 4.15, "r2SCAN+rVV10": 5.89}}, "peak_traction_GPa": {"with_guests": {"r2SCAN": 40.5, "PBEsol": 42.9, "RPBE": 35.6, "r2SCAN+rVV10": 43.1}, "clean": {"r2SCAN": 43.3, "PBEsol": 45.7, "RPBE": 38.1, "r2SCAN+rVV10": 45.9}}, "cut": {"bonds_broken_in_the_cell": "27 Ir–Ir of 2.72 Å", "outermost_atoms": "9 Ir on both faces", "gap_between_its_atomic_planes_ang": 2.22}, "perfect_crystal_r2SCAN": {"space_group": "Fm-3m (225)", "conventional_cell_to_which_the_indices_refer": {"a_ang": 3.843}, "atoms": [{"element": "Ir", "neighbours_ang": "12 Ir at 2.718", "bader_charge_e": 0.0}]}, "guest_in_the_crystal_r2SCAN": {"distance_from_the_cut's_middle_ang": 0.0, "neighbours_ang": "6 Ir at 1.968", "bader_charge_e": -0.01, "expansion_along_the_normal_ang": 0.02, "starts_on_the_coarser_mesh": [{"start": "one of the search's", "ended": "as the one given"}, {"start": "one of the search's", "energy_eV": 0.15, "distance_from_the_cut's_middle_ang": 0.52, "neighbours_ang": "1 Ir at 1.750, 3 Ir at 1.771, 6 Ir at 3.178, 3 Ir at 3.198, 3 Ir at 3.232"}, {"start": "a shake of the best", "energy_eV": 0.0}], "structure": {"cell_ang": [[8.153, 0.0, 0.0], [4.077, 7.061, 0.0], [-1.359, 0.785, 15.554]], "atoms_ang": ["Ir 1.358 0.781 1.120", "Ir 2.716 1.566 3.348", "Ir 4.074 2.349 5.569", "Ir 5.435 3.133 7.786", "Ir 6.794 3.918 10.006", "Ir 8.152 4.702 12.226", "Ir 9.513 5.487 14.452", "Ir 2.710 3.137 1.124", "Ir 4.074 3.917 3.348", "Ir 5.435 4.702 5.567", "Ir 6.793 5.487 7.786", "Ir 8.152 6.271 10.006", "Ir 9.513 7.056 12.224", "Ir 10.877 7.836 14.448", "Ir 4.074 5.486 1.120", "Ir 5.435 6.271 3.346", "Ir 6.793 7.055 5.567", "Ir 8.152 7.840 7.786", "Ir 9.512 8.624 10.003", "Ir 10.871 9.408 12.224", "Ir 12.229 10.192 14.452", "Ir 4.044 0.761 1.148", "Ir 5.434 1.564 3.356", "Ir 6.795 2.349 5.568", "Ir 8.152 3.133 7.789", "Ir 9.511 3.918 10.007", "Ir 10.872 4.703 12.225", "Ir 12.229 5.494 14.448", "Ir 5.435 3.169 1.148", "Ir 6.795 3.917 3.349", "Ir 8.152 4.702 5.566", "Ir 9.511 5.487 7.789", "Ir 10.870 6.271 10.006", "Ir 12.229 7.056 12.223", "Ir 13.581 7.837 14.448", "Ir 6.795 5.486 1.121", "Ir 8.154 6.270 3.349", "Ir 9.511 7.054 5.568", "Ir 10.870 7.840 7.783", "Ir 12.229 8.625 10.006", "Ir 13.588 9.407 12.225", "Ir 14.915 10.212 14.425", "Ir 6.825 0.761 1.148", "Ir 8.152 1.566 3.348", "Ir 9.511 2.349 5.566", "Ir 10.870 3.133 7.789", "Ir 12.229 3.919 10.004", "Ir 13.586 4.703 12.224", "Ir 14.945 5.487 14.452", "Ir 8.159 3.137 1.124", "Ir 9.511 3.918 3.349", "Ir 10.870 4.702 5.566", "Ir 12.229 5.486 7.783", "Ir 13.588 6.271 10.006", "Ir 14.945 7.056 12.224", "Ir 16.306 7.804 14.424", "Ir 9.511 5.479 1.124", "Ir 10.868 6.270 3.348", "Ir 12.229 7.055 5.565", "Ir 13.588 7.841 7.783", "Ir 14.945 8.624 10.004", "Ir 16.306 9.409 12.217", "Ir 17.696 10.212 14.424", "H 17.664 8.625 0.009"]}}, "guest_on_a_face_r2SCAN": {"face": "upper", "height_over_the_host's_outermost_atom_ang": 1.58, "neighbours_ang": "1 Ir at 1.584, 6 Ir at 3.201", "bader_charge_e": -0.07, "work_function_eV": 5.5, "starts_on_the_coarser_mesh": [{"start": "one of the search's", "energy_eV": 0.12, "face": "upper", "height_over_the_host's_outermost_atom_ang": 1.0, "neighbours_ang": "3 Ir at 1.895"}, {"start": "one of the search's", "ended": "as the one given"}, {"start": "one of the search's", "energy_eV": 0.16, "face": "upper", "height_over_the_host's_outermost_atom_ang": 0.99, "neighbours_ang": "3 Ir at 1.888, 1 Ir at 3.190"}, {"start": "a shake of the best", "energy_eV": 0.0}], "structure": {"cell_ang": [[8.153, 0.0, 0.0], [4.077, 7.061, 0.0], [0.0, 0.0, 25.8]], "atoms_ang": ["Ir 1.359 0.784 6.306", "Ir 2.718 1.569 8.475", "Ir 4.077 2.354 10.679", "Ir 5.436 3.138 12.907", "Ir 6.798 3.924 15.133", "Ir 8.153 4.707 17.346", "Ir 9.512 5.492 19.508", "Ir 2.718 3.140 6.303", "Ir 4.076 3.923 8.475", "Ir 5.436 4.707 10.679", "Ir 6.795 5.492 12.907", "Ir 8.161 6.272 15.127", "Ir 9.512 7.062 17.346", "Ir 10.862 7.846 19.505", "Ir 4.076 5.491 6.303", "Ir 5.436 6.276 8.475", "Ir 6.794 7.061 10.681", "Ir 8.153 7.845 12.907", "Ir 9.512 8.626 15.133", "Ir 10.876 9.412 17.335", "Ir 12.225 10.206 19.505", "Ir 4.078 0.784 6.303", "Ir 5.436 1.568 8.475", "Ir 6.794 2.354 10.679", "Ir 8.153 3.138 12.907", "Ir 9.512 3.931 15.127", "Ir 10.872 4.707 17.346", "Ir 12.226 5.483 19.505", "Ir 5.436 3.138 6.306", "Ir 6.795 3.923 8.475", "Ir 8.155 4.708 10.682", "Ir 9.512 5.492 12.907", "Ir 10.864 6.272 15.127", "Ir 12.239 7.066 17.341", "Ir 13.589 7.845 19.597", "Ir 6.796 5.491 6.303", "Ir 8.152 6.277 8.476", "Ir 9.512 7.059 10.682", "Ir 10.871 7.845 12.907", "Ir 12.229 8.630 15.136", "Ir 13.589 9.404 17.341", "Ir 14.953 10.206 19.505", "Ir 6.793 0.784 6.303", "Ir 8.153 1.569 8.475", "Ir 9.512 2.353 10.681", "Ir 10.871 3.138 12.907", "Ir 12.227 3.924 15.133", "Ir 13.589 4.713 17.335", "Ir 14.952 5.483 19.505", "Ir 8.153 3.140 6.303", "Ir 9.512 3.921 8.476", "Ir 10.870 4.708 10.682", "Ir 12.230 5.492 12.907", "Ir 13.589 6.275 15.136", "Ir 14.939 7.066 17.341", "Ir 16.316 7.846 19.505", "Ir 9.512 5.492 6.308", "Ir 10.872 6.277 8.476", "Ir 12.231 7.061 10.681", "Ir 13.589 7.845 12.907", "Ir 14.949 8.630 15.136", "Ir 16.302 9.412 17.335", "Ir 17.665 10.199 19.505", "H 1.359 0.784 21.181"]}}, "clean_slab_r2SCAN": {"work_function_eV": 5.51, "largest_move_from_the_crystal's_sites_ang": 0.06}, "rigid_opening_with_guests_r2SCAN": {"columns": ["opening_ang", "energy_J_per_m2", "traction_GPa"], "rows": ["0 | 0.0 | -0.34", "0.25 | 0.515 | 35.2", "0.45 | 1.295 | 40.5", "0.65 | 2.074 | 36.6", "0.9 | 2.882 | 28.0", "1.4 | 3.887 | 13.5", "2.2 | 4.492 | 3.75", "apart | 4.736 | –"]}, "rigid_opening_clean_r2SCAN": {"columns": ["opening_ang", "energy_J_per_m2", "traction_GPa"], "rows": ["0 | 0.0 | -0.23", "0.25 | 0.552 | 37.5", "0.45 | 1.384 | 43.3", "0.65 | 2.219 | 39.4", "0.9 | 3.093 | 30.4", "1.4 | 4.189 | 14.8", "2.2 | 4.858 | 4.11", "apart | 5.121 | –"]}, "notes_on_the_results": {"doubts": ["A trial of moments didn't converge, so a lower magnetic state may have been missed."]}, "run_times": ["r²SCAN relaxation of the crystal, in VASP (1 atoms): 229 s on 16 vCPUs (AMD EPYC).", "a search of cuts and their faces on the learned potential PET-MAD (7 atoms): 72 s on 16 vCPUs (Intel Xeon).", "r²SCAN relaxation of a slab, in VASP (7 atoms): 129 s on 16 vCPUs (AMD EPYC).", "r²SCAN trial of moments, in VASP (7 atoms): 237 s on 16 vCPUs (Intel Xeon).", "r²SCAN relaxation of a slab, from a shake, in VASP (7 atoms): 463 s on 16 vCPUs (Intel Xeon).", "a search of faces in a wider cell on the learned potential PET-MAD (63 atoms): 327 s on 16 vCPUs (AMD EPYC).", "r²SCAN relaxation of a slab, in VASP, 6 runs (63 to 64 atoms): 2,673 to 7,410 s each on 32 vCPUs (AMD EPYC, Intel Xeon).", "r²SCAN trial of moments, in VASP (63 atoms): 4,232 s on 32 vCPUs (AMD EPYC).", "r²SCAN relaxation of a slab, from a shake, in VASP, 2 runs (63 to 64 atoms): 9,507 to 14,209 s each on 32 vCPUs (AMD EPYC, Intel Xeon).", "a search of a guest's sites on the learned potential PET-MAD (63 atoms): 80 s on 16 vCPUs (AMD EPYC).", "r²SCAN single point of the closed cell, in VASP, 3 runs (63 to 64 atoms): 3,297 to 9,999 s each on 32 vCPUs (AMD EPYC).", "r²SCAN single point of a slab, in VASP, 4 runs (63 to 64 atoms): 4,947 to 28,818 s each on 32 vCPUs (AMD EPYC).", "r²SCAN single point of a partly opened cut, in VASP, 12 runs (63 to 64 atoms): 4,170 to 11,928 s each on 32 vCPUs (AMD EPYC, Intel Xeon).", "PBEsol relaxation of the crystal, in VASP (1 atoms): 30 s on 16 vCPUs (AMD EPYC).", "PBEsol single point of the closed cell, in VASP, 2 runs (63 to 64 atoms): 3,296 to 3,540 s each on 32 vCPUs (AMD EPYC, Intel Xeon).", "PBEsol single point of a slab, in VASP, 4 runs (63 to 64 atoms): 2,679 to 6,707 s each on 32 vCPUs (AMD EPYC, Intel Xeon).", "PBEsol single point of a partly opened cut, in VASP, 2 runs (63 to 64 atoms): 3,121 to 3,664 s each on 32 vCPUs (AMD EPYC).", "RPBE relaxation of the crystal, in VASP (1 atoms): 33 s on 16 vCPUs (AMD EPYC).", "RPBE single point of the closed cell, in VASP, 2 runs (63 to 64 atoms): 3,351 to 3,890 s each on 32 vCPUs (Intel Xeon).", "RPBE single point of a slab, in VASP, 4 runs (63 to 64 atoms): 2,360 to 6,685 s each on 32 vCPUs (AMD EPYC, Intel Xeon).", "RPBE single point of a partly opened cut, in VASP, 2 runs (63 to 64 atoms): 3,879 to 3,993 s each on 32 vCPUs (AMD EPYC, Intel Xeon).", "r²SCAN+rVV10 single point of the closed cell, in VASP, 2 runs (63 to 64 atoms): 6,808 to 7,716 s each on 32 vCPUs (Intel Xeon).", "r²SCAN+rVV10 single point of a slab, in VASP, 4 runs (63 to 64 atoms): 2,707 to 10,899 s each on 32 vCPUs (AMD EPYC, Intel Xeon).", "r²SCAN+rVV10 single point of a partly opened cut, in VASP, 2 runs (63 to 64 atoms): 4,574 to 12,598 s each on 32 vCPUs (AMD EPYC, Intel Xeon).", "a search of a guest's sites under the faces on the learned potential PET-MAD (63 atoms): 62 s on 16 vCPUs (Intel Xeon).", "a search of a guest's sites in the crystal on the learned potential PET-MAD (63 atoms): 305 s on 16 vCPUs (AMD EPYC).", "r²SCAN relaxation of the crystal with its guest, in VASP, 4 runs (64 atoms): 4,561 to 13,215 s each on 32 vCPUs (AMD EPYC, Intel Xeon).", "r²SCAN relaxation of the crystal with its guest, from a shake, in VASP (64 atoms): 8,986 s on 32 vCPUs (AMD EPYC)."]}